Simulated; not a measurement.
{"material": "Pnma SrSnO₃(010) on I-43m Li₃NbO₄(100)", "family": "junctions of semiconductors and insulators", "design": {"substrate": "Li3NbO4", "film": "SrSnO3", "fit": 1}, "method": "One abrupt interface between two stoichiometric slabs in vacuum, at 0 K, with the film strained to the substrate. Indices are on the axes of each space group's standard setting. Each crystal was relaxed beforehand in r²SCAN+rVV10 in VASP. The learned potential PET-MAD ranked its faces and endings, and with D3 chose the arrangement, and but for magnetic metals and some other magnets set the film's thinning and inner displacements and each slab's far face, which DFT holds as they are. r²SCAN+rVV10 in our DFT code (PAW, 480 eV, dipole correction) relaxed up to 6 Å on each side of the interface, and the same atoms of each slab alone, for up to three pairs of endings. The values are those of the pair with the highest work of separation less the cost of its two cuts, which is the potential's less what the bare slabs gain in DFT. Band edges are those of the unstrained bulk crystals in HSE06, plus any spin–orbit shift from r²SCAN in VASP, lined up by the atoms' potentials in each slab's middle, and followed to the interface along any field there.", "check_against_measurements": {"summary": "The valence offsets were compared with published measurements on 103 pairs, whatever face was measured, and the conduction offsets on 40, many of them derived from measured gaps. They were 0.91 and 0.93 eV off (root mean square). Half of the valence offsets were within 0.38 eV, but 19 missed by over 1 eV, and the worst by 3.9 eV. Sorted afterwards, those with a face that is said to be made neutral by a partly filled plane, or with a warning of a field, did no better than predicting no change, and those with a gap of over 6 eV were about 1.2 eV off. The work and the dipole are unchecked. About a fifth of the library was added after this comparison: most of its magnets, ordered alloys and semimetals, every crystal of over 24 atoms, and those with Pr, Nd or a noble gas.", "properties": {"valence offset": {"bar": "missed, with a mean error in a change of 0.92 eV, against a bar of 0.35 and 1.76 for predicting no change", "least_change_taken_as_resolved": "0.95 eV"}, "conduction offset": {"bar": "missed, with a mean error in a change of 0.70 eV, against a bar of 0.35 and 1.42 for predicting no change", "least_change_taken_as_resolved": "0.95 eV"}}}, "warnings": ["Only those faces of Li₃NbO₄ that have small cells were tried, so it may have one of lower energy.", "Nothing tests how far the two crystals would react in time, or whether this interface could be grown. Other faces, endings or oxygen contents can give very different values."], "caution": "Some of these results are doubtful; see the notes after them.", "substrate": {"formula": "Li3NbO4", "space_group": "I-43m", "lattice_lengths_A": [8.359, 8.359, 8.359], "face": "(100)", "cells_in_the_ending": 1, "outer_planes_before_relaxing": "Li₆Nb₂O₈, Li₆Nb₂O₈ at 2.3 Å", "on_the_relaxed_bare_face": "each element's outermost atom lies at a depth of 0.0 Å for O, 0.1 Å for Li and 0.4 Å for Nb", "hse06_gap_eV": 5.48, "r2scan_rvv10_gap_without_spin_orbit_coupling_eV": 4.44, "spin_orbit_coupling_included": true, "bare_ionisation_energy_eV": 7.31, "bare_electron_affinity_eV": 1.83}, "film": {"formula": "SrSnO3", "space_group": "Pnma", "lattice_lengths_A": [5.719, 8.081, 5.718], "face": "(010)", "cells_in_the_ending": 1, "outer_planes_before_relaxing": "Sn₂O₂, O₂ at 0.6 Å, Sr₂O₂ at 2.3 Å", "on_the_relaxed_bare_face": "each element's outermost atom lies at a depth of 0.0 Å for O, 0.1 Å for Sn and 2.0 Å for Sr", "note": "The lattice lengths are the unstrained crystal's, and the bare levels the strained film's.", "hse06_gap_eV": 3.57, "r2scan_rvv10_gap_without_spin_orbit_coupling_eV": 2.65, "spin_orbit_coupling_included": true, "bare_ionisation_energy_eV": 7.12, "bare_electron_affinity_eV": 3.55}, "fit": "2 cells of SrSnO₃(010) on 1 of Li₃NbO₄(100), with [10-1] along [001], in 69.9 Å² and 260 atoms; the film is strained by +3.4% and +3.4% in the plane and −2.0% along its normal", "values": {"valence_offset_eV": 0.5, "conduction_offset_eV": -1.41, "work_of_separation_J_per_m2": 2.02, "shortest_distance_across_A": 1.97, "interface_dipole_eV": 0.31, "alignment": "straddling (type I), with the lower conduction edge in SrSnO₃ and the higher valence edge in SrSnO₃"}, "standard_errors": {}, "definitions": {"valence_offset_eV": "The film's valence edge less the substrate's.", "conduction_offset_eV": "The film's conduction edge less the substrate's.", "work_of_separation_J_per_m2": "The energy to part the interface into two relaxed slabs, with the film still strained.", "shortest_distance_across_A": "The shortest distance between an atom of the substrate and one of the film.", "interface_dipole_eV": "How far joining raises the film's levels against the substrate's, from where a common vacuum level puts them."}, "search": ["the learned potential PET-MAD, with D3's dispersion, relaxed 32 placings of 2 pairs of endings, and has a work of separation of 2.11 J/m² for this one", "Li₃NbO₄ ends, before relaxing and in one cell of its face, in Li₆Nb₂O₈, Li₆Nb₂O₈ at 2.3 Å", "SrSnO₃ ends, before relaxing and in one cell of its face, in Sn₂O₂, O₂ at 0.6 Å, Sr₂O₂ at 2.3 Å"], "other_endings": ["in the same DFT with SrSnO₃ ending in Sr₂O₂, Sn₂O₂ at 1.9 Å, O₂ at 2.3 Å, which ranks 1.06 J/m² behind: valence offset +0.64 eV, conduction offset −1.27 eV, dipole −1.05 eV and work of separation 0.96 J/m², with a bare ionisation energy of 5.63 eV for SrSnO₃ and O–Li nearest across (its joined cell's furthest atom, of Li, moved 0.76 Å; less sure, for states deep in a bare slab's gap)"], "bonding": "shortest distance across 1.97 Å (O–Li, the film's atom first); contacts within 1.17 times their covalent radii and 0.7 Å of both atoms' shortest: O–Li 5.7 per nm² at 1.97–2.16 Å, Sn–O 5.7 per nm² at 2.10–2.16 Å, O–Nb 2.9 per nm² at 2.13 Å", "structure": {"cell_A": [[8.359, 0.0, 0.0], [0.0, 8.359, 0.0], [0.0, 0.0, 53.76]], "symbols": "Li Li O O Li Li Li Li O O O O O O Nb Nb Nb Nb O O O O O O Li Li Li Li O O Li Li Li Li O O Li Li Li Li O O O O O O Nb Nb Nb Nb O O O O O O Li Li Li Li O O Li Li Li Li O O Li Li Li Li O O O O O O Nb Nb Nb Nb O O O O O O Li Li Li Li O O Li Li Li Li O O Li Li Li Li O O O O O O Nb Nb Nb Nb O O O O O O Li Li Li Li O O Li Li Li Li O O Li Li Li Li O O O O O O Nb Nb Nb Nb O O O O O O Li Li Li Li O O Li Li Sr Sr O O O O Sn Sn O O Sr Sr O O O O Sn Sn O O Sr Sr O O O O Sn Sn O O Sr Sr O O O O Sn Sn O O Sr Sr O O O O Sn Sn O O Sr Sr O O O O Sn Sn O O Sr Sr O O O O Sn Sn O O Sr Sr O O O O Sn Sn O O Sr Sr O O O O Sn Sn O O Sr Sr O O O O Sn Sn O O", "substrate_atoms": 160, "positions_from_the_learned_potential_A": [[7.3, 1.06, 7.52], [1.06, 7.3, 7.52], [3.27, 3.27, 7.41], [5.09, 5.08, 7.4], [7.44, 5.17, 7.5], [0.92, 3.19, 7.5], [5.17, 7.45, 7.5], [3.19, 0.91, 7.5], [1.2, 5.18, 7.47], [7.16, 3.18, 7.47], [5.18, 1.19, 7.46], [3.18, 7.16, 7.46], [7.32, 7.32, 7.65], [1.04, 1.03, 7.65], [5.29, 3.07, 7.74], [3.07, 5.29, 7.74], [1.19, 1.18, 9.49], [7.18, 7.17, 9.49], [3.14, 5.23, 9.59], [5.23, 3.13, 9.59], [3.05, 1.03, 9.65], [5.31, 7.33, 9.65], [7.32, 5.31, 9.65], [1.03, 3.05, 9.65], [5.06, 1.0, 9.67], [3.3, 7.36, 9.67], [7.36, 3.29, 9.67], [1.0, 5.06, 9.67], [7.41, 0.95, 9.72], [0.95, 7.4, 9.72], [3.16, 3.16, 9.84], [5.2, 5.2, 9.84], [3.16, 5.2, 11.6], [5.2, 3.16, 11.6], [7.41, 7.41, 11.64], [0.95, 0.95, 11.64], [3.29, 1.0, 11.69], [5.07, 7.36, 11.69], [1.0, 3.28, 11.69], [7.36, 5.07, 11.69], [5.32, 1.03, 11.72], [3.04, 7.33, 11.72], [1.03, 5.32, 11.72], [7.33, 3.04, 11.72], [3.15, 3.15, 11.82], [5.21, 5.21, 11.82], [1.18, 7.18, 11.86], [7.18, 1.18, 11.86], [5.36, 5.36, 13.68], [3.0, 3.0, 13.68], [7.33, 1.03, 13.72], [1.03, 7.33, 13.72], [7.22, 5.21, 13.83], [1.14, 3.15, 13.83], [3.15, 1.14, 13.83], [5.21, 7.22, 13.83], [0.89, 5.19, 13.85], [7.47, 3.17, 13.85], [3.17, 7.47, 13.85], [5.19, 0.89, 13.85], [3.23, 5.13, 13.91], [5.13, 3.23, 13.91], [7.35, 7.35, 13.97], [1.01, 1.01, 13.97], [7.35, 1.01, 15.75], [1.01, 7.35, 15.75], [3.23, 3.23, 15.81], [5.13, 5.13, 15.81], [7.47, 5.19, 15.87], [0.89, 3.17, 15.87], [5.19, 7.47, 15.87], [3.17, 0.89, 15.87], [1.14, 5.21, 15.89], [7.22, 3.15, 15.89], [5.21, 1.14, 15.89], [3.15, 7.22, 15.89], [7.33, 7.33, 16.0], [1.03, 1.03, 16.0], [5.36, 3.0, 16.04], [3.0, 5.36, 16.04], [1.18, 1.18, 17.86], [7.18, 7.18, 17.86], [3.15, 5.21, 17.9], [5.21, 3.15, 17.9], [3.04, 1.03, 18.01], [5.32, 7.33, 18.01], [7.33, 5.32, 18.01], [1.03, 3.04, 18.01], [5.07, 1.01, 18.03], [3.29, 7.35, 18.03], [7.35, 3.29, 18.03], [1.01, 5.07, 18.03], [7.41, 0.95, 18.09], [0.95, 7.41, 18.09], [3.17, 3.17, 18.15], [5.19, 5.19, 18.15], [3.17, 5.19, 19.93], [5.19, 3.17, 19.93], [7.41, 7.41, 19.99], [0.95, 0.95, 19.99], [3.29, 1.01, 20.05], [5.07, 7.35, 20.05], [1.01, 3.29, 20.05], [7.35, 5.07, 20.05], [5.32, 1.03, 20.07], [3.04, 7.33, 20.07], [1.03, 5.32, 20.07], [7.33, 3.04, 20.07], [3.15, 3.15, 20.18], [5.21, 5.21, 20.18], [1.18, 7.18, 20.22], [7.18, 1.18, 20.22], [5.36, 5.36, 22.04], [3.0, 3.0, 22.04], [7.34, 1.02, 22.07], [1.04, 7.32, 22.08], [7.23, 5.21, 22.18], [1.14, 3.16, 22.17], [3.14, 1.13, 22.18], [5.2, 7.22, 22.17], [0.92, 5.2, 22.21], [7.5, 3.18, 22.2], [3.16, 7.43, 22.21], [5.18, 0.86, 22.2], [3.21, 5.15, 22.31], [5.11, 3.25, 22.22], [7.37, 7.33, 22.33], [1.03, 0.99, 22.33], [7.37, 0.99, 24.02], [0.99, 7.36, 24.2], [3.24, 3.23, 24.17], [5.13, 5.12, 24.17], [7.51, 5.16, 24.18], [0.91, 3.11, 24.25], [5.25, 7.45, 24.26], [3.2, 0.85, 24.18], [1.17, 5.2, 24.26], [7.24, 3.14, 24.19], [5.22, 1.12, 24.19], [3.17, 7.19, 24.26], [7.31, 7.28, 24.33], [1.08, 1.05, 24.32], [5.38, 2.98, 24.36], [3.01, 5.35, 24.42], [1.15, 1.13, 26.22], [7.23, 7.21, 26.22], [3.14, 5.22, 26.39], [5.25, 3.11, 26.18], [3.1, 1.01, 26.51], [5.37, 7.4, 26.23], [7.35, 5.26, 26.52], [0.96, 2.99, 26.22], [5.21, 1.01, 26.38], [3.42, 7.33, 26.55], [7.34, 3.15, 26.39], [1.02, 4.94, 26.55], [7.37, 1.0, 26.54], [0.86, 7.5, 26.21], [3.28, 3.1, 26.53], [5.25, 5.09, 26.54], [5.18, 7.05, 46.13], [0.81, 7.24, 46.13], [3.53, 5.05, 46.36], [2.99, 1.41, 46.36], [1.07, 4.92, 44.65], [2.87, 7.3, 44.65], [3.14, 5.22, 44.4], [3.16, 1.02, 44.4], [5.25, 5.49, 44.08], [3.43, 3.12, 44.07], [1.22, 3.24, 42.37], [5.36, 3.28, 42.37], [2.77, 5.45, 42.41], [3.4, 0.64, 42.41], [3.41, 3.13, 40.72], [5.25, 5.46, 40.73], [3.17, 1.04, 40.43], [3.16, 5.22, 40.43], [2.93, 7.31, 40.15], [1.08, 4.98, 40.14], [5.11, 7.21, 38.45], [0.98, 7.17, 38.45], [3.56, 4.99, 38.45], [2.92, 1.42, 38.45], [1.08, 4.98, 36.77], [2.92, 7.31, 36.76], [3.17, 5.22, 36.47], [3.16, 1.04, 36.47], [5.25, 5.46, 36.18], [3.41, 3.13, 36.19], [1.22, 3.23, 34.5], [5.35, 3.27, 34.49], [2.77, 5.45, 34.49], [3.41, 0.65, 34.49], [3.4, 3.13, 32.76], [5.25, 5.44, 32.76], [3.18, 1.03, 32.53], [3.16, 5.24, 32.53], [2.94, 7.31, 32.23], [1.08, 4.98, 32.23], [5.16, 7.21, 30.48], [1.06, 7.22, 30.45], [3.41, 5.03, 30.55], [2.84, 1.27, 30.56], [1.06, 5.18, 28.67], [3.16, 7.29, 28.67], [3.16, 5.18, 28.56], [3.19, 1.04, 28.62], [5.24, 5.2, 28.5], [3.17, 3.12, 28.5], [1.0, 2.87, 46.13], [4.99, 3.06, 46.13], [7.71, 0.87, 46.36], [7.17, 5.59, 46.36], [5.25, 0.74, 44.65], [7.05, 3.13, 44.65], [7.32, 1.04, 44.4], [7.34, 5.2, 44.4], [1.07, 1.31, 44.08], [7.61, 7.3, 44.07], [5.4, 7.42, 42.37], [1.18, 7.45, 42.37], [6.95, 1.27, 42.41], [7.58, 4.82, 42.41], [7.58, 7.31, 40.72], [1.07, 1.28, 40.73], [7.35, 5.22, 40.43], [7.34, 1.04, 40.43], [7.1, 3.13, 40.15], [5.26, 0.8, 40.14], [0.93, 3.03, 38.45], [5.16, 2.99, 38.45], [7.74, 0.81, 38.45], [7.1, 5.6, 38.45], [5.26, 0.8, 36.77], [7.1, 3.13, 36.76], [7.35, 1.04, 36.47], [7.34, 5.22, 36.47], [1.07, 1.28, 36.18], [7.59, 7.31, 36.19], [5.4, 7.41, 34.5], [1.17, 7.45, 34.49], [6.95, 1.27, 34.49], [7.59, 4.83, 34.49], [7.56, 7.31, 32.83], [1.08, 1.27, 32.83], [7.37, 5.23, 32.53], [7.35, 1.05, 32.52], [7.12, 3.14, 32.19], [5.26, 0.81, 32.19], [1.05, 3.08, 30.47], [5.14, 3.11, 30.49], [7.74, 0.76, 30.55], [7.18, 5.63, 30.56], [5.25, 1.02, 28.81], [7.32, 3.11, 28.8], [7.3, 1.05, 28.64], [7.31, 5.16, 28.63], [1.06, 1.04, 28.34], [7.33, 7.31, 28.34]], "relaxed_positions_A": [[7.3, 1.06, 7.52], [1.06, 7.3, 7.52], [3.27, 3.27, 7.41], [5.09, 5.08, 7.4], [7.44, 5.17, 7.5], [0.92, 3.19, 7.5], [5.17, 7.45, 7.5], [3.19, 0.91, 7.5], [1.2, 5.18, 7.47], [7.16, 3.18, 7.47], [5.18, 1.19, 7.46], [3.18, 7.16, 7.46], [7.32, 7.32, 7.65], [1.04, 1.03, 7.65], [5.29, 3.07, 7.74], [3.07, 5.29, 7.74], [1.19, 1.18, 9.49], [7.18, 7.17, 9.49], [3.14, 5.23, 9.59], [5.23, 3.13, 9.59], [3.05, 1.03, 9.65], [5.31, 7.33, 9.65], [7.32, 5.31, 9.65], [1.03, 3.05, 9.65], [5.06, 1.0, 9.67], [3.3, 7.36, 9.67], [7.36, 3.29, 9.67], [1.0, 5.06, 9.67], [7.41, 0.95, 9.72], [0.95, 7.4, 9.72], [3.16, 3.16, 9.84], [5.2, 5.2, 9.84], [3.16, 5.2, 11.6], [5.2, 3.16, 11.6], [7.41, 7.41, 11.64], [0.95, 0.95, 11.64], [3.29, 1.0, 11.69], [5.07, 7.36, 11.69], [1.0, 3.28, 11.69], [7.36, 5.07, 11.69], [5.32, 1.03, 11.72], [3.04, 7.33, 11.72], [1.03, 5.32, 11.72], [7.33, 3.04, 11.72], [3.15, 3.15, 11.82], [5.21, 5.21, 11.82], [1.18, 7.18, 11.86], [7.18, 1.18, 11.86], [5.36, 5.36, 13.68], [3.0, 3.0, 13.68], [7.33, 1.03, 13.72], [1.03, 7.33, 13.72], [7.22, 5.21, 13.83], [1.14, 3.15, 13.83], [3.15, 1.14, 13.83], [5.21, 7.22, 13.83], [0.89, 5.19, 13.85], [7.47, 3.17, 13.85], [3.17, 7.47, 13.85], [5.19, 0.89, 13.85], [3.23, 5.13, 13.91], [5.13, 3.23, 13.91], [7.35, 7.35, 13.97], [1.01, 1.01, 13.97], [7.35, 1.01, 15.75], [1.01, 7.35, 15.75], [3.23, 3.23, 15.81], [5.13, 5.13, 15.81], [7.47, 5.19, 15.87], [0.89, 3.17, 15.87], [5.19, 7.47, 15.87], [3.17, 0.89, 15.87], [1.14, 5.21, 15.89], [7.22, 3.15, 15.89], [5.21, 1.14, 15.89], [3.15, 7.22, 15.89], [7.33, 7.33, 16.0], [1.03, 1.03, 16.0], [5.36, 3.0, 16.04], [3.0, 5.36, 16.04], [1.18, 1.18, 17.86], [7.18, 7.18, 17.86], [3.15, 5.21, 17.9], [5.21, 3.15, 17.9], [3.04, 1.03, 18.01], [5.32, 7.33, 18.01], [7.33, 5.32, 18.01], [1.03, 3.04, 18.01], [5.07, 1.01, 18.03], [3.29, 7.35, 18.03], [7.35, 3.29, 18.03], [1.01, 5.07, 18.03], [7.41, 0.95, 18.09], [0.95, 7.41, 18.09], [3.17, 3.17, 18.15], [5.19, 5.19, 18.15], [3.17, 5.19, 19.93], [5.19, 3.17, 19.93], [7.41, 7.41, 19.99], [0.95, 0.95, 19.99], [3.29, 1.01, 20.05], [5.07, 7.35, 20.05], [1.01, 3.29, 20.05], [7.35, 5.07, 20.05], [5.32, 1.03, 20.07], [3.04, 7.33, 20.07], [1.03, 5.32, 20.07], [7.33, 3.04, 20.07], [3.15, 3.15, 20.18], [5.21, 5.21, 20.18], [1.18, 7.18, 20.22], [7.18, 1.18, 20.22], [5.36, 5.36, 22.04], [3.0, 3.0, 22.04], [7.34, 1.02, 22.08], [1.04, 7.32, 22.08], [7.23, 5.21, 22.19], [1.15, 3.16, 22.18], [3.15, 1.13, 22.19], [5.2, 7.21, 22.18], [0.92, 5.2, 22.21], [7.51, 3.18, 22.2], [3.16, 7.44, 22.21], [5.18, 0.85, 22.2], [3.21, 5.15, 22.32], [5.12, 3.24, 22.23], [7.37, 7.33, 22.34], [1.03, 0.99, 22.34], [7.36, 1.0, 24.02], [1.0, 7.36, 24.21], [3.24, 3.22, 24.19], [5.14, 5.12, 24.19], [7.51, 5.16, 24.18], [0.91, 3.12, 24.26], [5.24, 7.45, 24.26], [3.2, 0.85, 24.19], [1.17, 5.19, 24.28], [7.24, 3.14, 24.2], [5.22, 1.12, 24.21], [3.17, 7.19, 24.28], [7.32, 7.28, 24.34], [1.08, 1.04, 24.34], [5.38, 2.98, 24.37], [3.01, 5.35, 24.42], [1.14, 1.13, 26.23], [7.23, 7.22, 26.24], [3.14, 5.22, 26.4], [5.25, 3.11, 26.2], [3.1, 1.01, 26.54], [5.37, 7.39, 26.25], [7.35, 5.27, 26.55], [0.97, 2.99, 26.25], [5.2, 1.02, 26.39], [3.4, 7.34, 26.55], [7.33, 3.16, 26.41], [1.02, 4.95, 26.55], [7.37, 0.99, 26.57], [0.87, 7.49, 26.23], [3.26, 3.1, 26.54], [5.25, 5.1, 26.54], [5.18, 7.04, 46.14], [0.81, 7.23, 46.13], [3.53, 5.04, 46.36], [2.99, 1.4, 46.36], [1.07, 4.92, 44.66], [2.87, 7.3, 44.66], [3.14, 5.21, 44.4], [3.16, 1.01, 44.4], [5.25, 5.48, 44.08], [3.43, 3.12, 44.08], [1.22, 3.24, 42.38], [5.36, 3.27, 42.38], [2.76, 5.45, 42.42], [3.4, 0.64, 42.42], [3.4, 3.12, 40.72], [5.25, 5.45, 40.73], [3.17, 1.03, 40.44], [3.16, 5.21, 40.44], [2.92, 7.31, 40.15], [1.08, 4.98, 40.14], [5.11, 7.2, 38.46], [0.98, 7.17, 38.46], [3.55, 4.98, 38.46], [2.92, 1.42, 38.46], [1.08, 4.97, 36.77], [2.92, 7.31, 36.77], [3.16, 5.22, 36.48], [3.16, 1.03, 36.48], [5.25, 5.46, 36.18], [3.41, 3.12, 36.19], [1.22, 3.23, 34.5], [5.35, 3.27, 34.5], [2.77, 5.45, 34.5], [3.41, 0.65, 34.5], [3.39, 3.13, 32.77], [5.26, 5.42, 32.77], [3.18, 1.03, 32.54], [3.16, 5.24, 32.53], [2.95, 7.31, 32.24], [1.08, 5.0, 32.24], [5.17, 7.21, 30.48], [1.07, 7.22, 30.44], [3.41, 5.03, 30.56], [2.84, 1.27, 30.57], [1.06, 5.17, 28.7], [3.16, 7.29, 28.69], [3.17, 5.18, 28.56], [3.19, 1.03, 28.63], [5.25, 5.19, 28.51], [3.17, 3.11, 28.51], [1.0, 2.86, 46.14], [4.99, 3.05, 46.13], [7.71, 0.86, 46.36], [7.17, 5.58, 46.36], [5.25, 0.74, 44.66], [7.05, 3.12, 44.66], [7.32, 1.03, 44.4], [7.34, 5.19, 44.4], [1.07, 1.3, 44.08], [7.61, 7.3, 44.08], [5.4, 7.41, 42.38], [1.18, 7.45, 42.38], [6.94, 1.27, 42.42], [7.58, 4.82, 42.42], [7.58, 7.3, 40.72], [1.07, 1.27, 40.73], [7.35, 5.21, 40.44], [7.34, 1.04, 40.44], [7.1, 3.13, 40.15], [5.26, 0.8, 40.14], [0.93, 3.02, 38.46], [5.16, 2.99, 38.46], [7.73, 0.8, 38.46], [7.1, 5.6, 38.46], [5.26, 0.79, 36.77], [7.1, 3.13, 36.77], [7.34, 1.04, 36.48], [7.34, 5.21, 36.48], [1.07, 1.28, 36.18], [7.59, 7.3, 36.19], [5.4, 7.41, 34.5], [1.17, 7.45, 34.5], [6.95, 1.27, 34.5], [7.59, 4.83, 34.5], [7.54, 7.31, 32.85], [1.08, 1.26, 32.85], [7.37, 5.23, 32.53], [7.35, 1.06, 32.53], [7.13, 3.14, 32.2], [5.26, 0.83, 32.2], [1.07, 3.09, 30.47], [5.15, 3.12, 30.49], [7.74, 0.76, 30.57], [7.18, 5.62, 30.57], [5.25, 1.01, 28.84], [7.32, 3.11, 28.83], [7.3, 1.05, 28.66], [7.31, 5.16, 28.64], [1.06, 1.03, 28.36], [7.33, 7.3, 28.36]], "largest_force_eV_per_A": 0.014}, "notes_on_the_results": {"warnings": ["The slab of SrSnO₃ carries a field, by which its levels are put 0.15 eV lower at the interface than in its middle. The values are less sure for that.", "Alone, the slab of SrSnO₃ has states deep in its gap, as a face that isn't fully reconstructed does. Its bare levels, the dipole and the work may therefore be far from a real surface's, and so may the line-up where the crystals hardly bond."]}, "run_times": ["structure search with the learned potential PET-MAD and D3 (260 atoms): 615 s on 16 vCPUs (AMD EPYC).", "r²SCAN+rVV10 potentials and edges of a bulk crystal in our DFT code, 2 runs (20 to 32 atoms): 9 to 15 s each on 16 vCPUs (AMD EPYC).", "HSE06 band edges of a bulk crystal in our DFT code, 2 runs (20 to 32 atoms): 12 to 17 s each on 60 vCPUs (AMD EPYC).", "r²SCAN+rVV10 relaxation of a slab in our DFT code, 5 runs (100 to 260 atoms): 66 to 743 s each on 16 vCPUs (AMD EPYC, Intel Xeon).", "r²SCAN+rVV10 single point of a slab in our DFT code, 2 runs (260 atoms): 237 to 277 s each on 60 vCPUs (Intel Xeon).", "r²SCAN+rVV10 single point of a slab in our DFT code, 3 runs (100 to 160 atoms): 76 to 162 s each on 16 vCPUs (AMD EPYC, Intel Xeon)."]}